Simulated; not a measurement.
{"reaction": "Rh(CH2CHCH2)(CO) + HBr → RhH(CH2CHCH2)Br(CO)", "what": "Oxidative addition in the gas: the metal inserts into the Br–H bond of HBr.", "abbreviations": {"CH2CHCH2": "allyl"}, "about": "One reaction of two uncharged molecules in the gas. The first is a precursor for atomic layer or chemical vapour deposition, a fragment of one or the product of its earlier exchanges, and the other a co-reactant, etchant, by-product or radical that it may meet. Such reactions run where doses overlap, and are only analogues of those on a surface. The reaction was listed by rule, so the same pair may react faster in another way, and its molecules may never have been made. Each is taken as a monomer, though some, such as BH3 and many of Al's, dimerise. Formulas show which atoms are joined, and no multiple bonds.", "method": {"program": "PySCF 2.15.1, in Gaussian basis sets with density fitting. Elements beyond Kr have scalar-relativistic core potentials, and lighter ones no relativity.", "search": "The learned potential OrbMol-v2 searched each molecule's shapes, conformers and spins. It sought the path from random guesses with the bonds half made, and by drawing the free molecules together, and followed each saddle down on both sides. Isomers of one complex are taken to interconvert freely.", "structures": "The lowest few forms of each molecule and the lowest path's saddles were relaxed in ωB97X-D3(BJ), in def2-TZVP with def2-SVP on C and H. So were that path's intermediates, and the reactants' complex and the deepest one where the potential binds them by over 34 kJ/mol, in one whole spin. That functional also gave the harmonic vibrations (by finite differences), the dipoles, the Mayer bond orders and the Hirshfeld charges, whose free atoms are spherical, spin-restricted Hartree–Fock ones.", "energies": "Single points on those structures in def2-TZVPD, with no counterpoise correction. ωB97M-V is the main method, and each molecule has the spin that is lowest in it. Open shells are unrestricted, and so is a singlet saddle, pair's complex or molecule with a partly filled d shell, where ωB97X-D3(BJ) finds that lower. Those states were tested for stability only in that functional, from which the others start. The d⁰ molecules of Cr, Ru and Os were tested too, unless a doubt says otherwise, but are taken as open shells only where all four functionals prefer that by 8 kJ/mol or more, since exact exchange favours it. Other singlet molecules are restricted and untested. r²SCAN has no exact exchange, and usually puts barriers too low. Spin–orbit coupling is left out, but for the levels of free O, OH and halogen atoms, which are from separate first-order PBE0 runs in our DFT code.", "CCSD(T)": "On restricted Hartree–Fock orbitals with a frozen core, in def2-TZVPP, plus MP2's change on going to def2-QZVPP. It isn't extrapolated to a complete basis. Transition metals' outer s and p shells, and the d shells of Ga to Br and In to I, are correlated in these valence bases with no counterpoise correction, which overbinds their saddles and complexes (by up to 26 kJ/mol, or 39%, in a few tests in MP2).", "thermal_terms": "Ideal gases at 1 bar, of rigid rotors with unscaled harmonic vibrations, each in one conformer. The entropy of modes under about 100 cm⁻¹ is damped by Grimme's formula. All the methods share these terms.", "rates": "Transition-state theory from the free reactants over each saddle, with Eckart's tunnelling. That is in series with their meeting, as hard spheres 5 Å across, and with the products' parting, by detailed balance with such a meeting (or for a single product, with its falling apart at kT/h). They're forward rates, in the limit of high pressure, with any complex in a steady state. An error of 10 kJ/mol changes one eightfold at 300 °C. The shared entropies' error can be tenfold too, and isn't in the spread."}, "known_errors": ["Against measurements on small molecules, ωB97M-V missed three of our five marks. Its reaction enthalpies are off by 7 kJ/mol on average (8%) in 27 cases with no transition metal, which passed, and by 20 (24%) in 14 with one, which missed. Its 16 rates of abstraction are off threefold on average, which passed. Its 12 other rates are off twentyfold, and their changes between like cases by 106%, which missed. The worst are its only two of transition metals: Ti(NMe2)4 with NH3 is ten million times too slow, for no known reason, and Fe(CO)4 with H2, which changes spin, 20,000 times too fast. Its 20 activation energies are off by 7 kJ/mol (42%), which missed. In that order CCSD(T), which lacks that Ti case, is off by 6%, 16%, elevenfold, eightfold and 21%. Four more cases have no calculated rate. Nearly all the rates are of silanes and germanes, and none is of Mo, W, Ru, Rh or Ir, nor of an exchange between centres, a silylation, an addition to an oxo or a transfer of O.", "In 47 random cases with a rate, most of them small, a separate search from other random starts gave one over ten times higher in 1 (2%), by 300,000 times, and over ten times lower in 2.", "DFT refines only the potential's lowest saddle for a stage, unless that fails. "], "molecules": {"Rh(CH2CHCH2)(CO)": {"spin": "singlet", "charges_e": ["Rh +0.19"], "dipole_D": 1.87, "symmetry_number": 1}, "HBr": {"spin": "singlet", "reacting_bonds": ["Br–H 1.42 Å, order 0.99"], "charges_e": ["Br -0.10"], "dipole_D": 0.95, "symmetry_number": 1}, "RhH(CH2CHCH2)Br(CO)": {"spin": "singlet", "reacting_bonds": ["Rh–Br 2.45 Å, order 0.83", "Rh–H 1.49 Å, order 0.93"], "charges_e": ["Rh +0.33"], "dipole_D": 5.61, "symmetry_number": 1}}, "the_parted_bond_in_the_product": "Br–H 2.98 Å, order 0.02", "reaction_enthalpy_at_298_K_kJ_mol": {"ωB97M-V": -127.4, "PW6B95-D3(BJ)": -117.7, "PBE0-D3(BJ)": -127.2, "r²SCAN-D4": -143.9, "CCSD(T)": -129.4, "range": "26.2 kJ/mol, 20% of their mean size", "signs": "agree"}, "of_which_zero_point_kJ_mol": 10.0, "reaction_entropy_at_298_K_J_mol_K": -144.3, "ωB97M-V_reaction_free_energy_at_1_bar_kJ_mol": {"100 °C": -73.2, "200 °C": -58.4, "300 °C": -43.7, "400 °C": -29.0}, "paths": [{"whole_spin": "singlet", "tries": 80, "path": "The lowest found. A lower one may exist.", "stages": [{"no_barrier": "On the potential the free reactants can fall together into the product with no barrier. ωB97X-D3(BJ) single points at 21 places on that approach, from +3 to -147 kJ/mol over those molecules in their lowest spins, show none over 4 kJ/mol, though one between two of them wouldn't show, and that functional and basis tend to bind more than ωB97M-V does."}], "lowest_complexes_found": [{"what": "the reactants' complex", "enthalpy_over_the_free_reactants_at_298_K_kJ_mol": {"ωB97M-V": -64.6, "PW6B95-D3(BJ)": -60.8, "PBE0-D3(BJ)": -67.5, "r²SCAN-D4": -70.3, "range": "9.5 kJ/mol, 14% of their mean size", "signs": "agree"}, "entropy_at_298_K_J_mol_K": -133.2, "parting": ["Br–H 1.43 Å, order 0.95"], "forming": ["Rh–Br 2.51 Å, order 0.38", "Rh–H 3.21 Å, order 0.00"], "charge_on_the_first_reactants_atoms_e": -0.17}]}], "rates": {"no_saddle": "The methods enter only by the reaction's free energy, so their agreement says nothing of the rate's error.", "°C": [100, 200, 300, 400], "log10_rate_constant_cm3_per_molecule_and_s": {"hard spheres": [-9.5, -9.5, -9.4, -9.4]}, "ωB97M-V_log10_chance_per_collision": [0.0, 0.0, 0.0, 0.0], "ωB97M-V_limited_at_300_°C_by": "the reactants' meeting, so this is only a ceiling, and the need to line up can make the real rate far lower"}, "doubts": ["A single product has to lose its energy in collisions, so at a reactor's low pressure the rate can be far lower, or the product may fall apart in another way."], "run_times": ["search over shapes, conformers and spins, with the learned potential OrbMol-v2, 3 runs (2 to 13 atoms): 14 to 74 s each on 4 vCPUs (AMD EPYC, Intel Xeon).", "ωB97X-D3(BJ) relaxations and vibrations, and single points in four functionals, in PySCF, 2 runs (11 to 13 atoms): 436 to 1,711 s each on 8 vCPUs (AMD EPYC).", "ωB97X-D3(BJ) relaxations and vibrations, and single points in four functionals, in PySCF (2 atoms): 10 s on 4 vCPUs (AMD EPYC).", "search for a reaction's path, with the learned potential OrbMol-v2 (13 atoms): 296 s on 16 vCPUs (AMD EPYC).", "ωB97X-D3(BJ) single points along a path, in PySCF (13 atoms): 388 s on 8 vCPUs (AMD EPYC).", "ωB97X-D3(BJ) relaxation of a complex, its vibrations, and single points in four functionals, in PySCF (13 atoms): 1,011 s on 8 vCPUs (AMD EPYC).", "CCSD(T) in a triple-zeta basis, and MP2 in that and a quadruple-zeta one, in PySCF (11 atoms): 1,303 s on 16 vCPUs (AMD EPYC).", "CCSD(T) in a triple-zeta basis, and MP2 in that and a quadruple-zeta one, in PySCF (2 atoms): 6 s on 4 vCPUs (AMD EPYC).", "CCSD(T) in a triple-zeta basis, and MP2 in that and a quadruple-zeta one, in PySCF (13 atoms): 5,335 s on 32 vCPUs (AMD EPYC)."]}